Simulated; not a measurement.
{"formula": "EuGaAl3", "space_group": "I4mm", "property": "plasma frequency and Fermi velocity", "method": {"name": "r²SCAN", "program": "The DFT code and BoltzTraP2 26.3.1", "known_error": "In our tests on 28 metals, its plasma frequencies missed the measured ones by 13% in the median and were mostly too high, most of all in the magnets Fe and FeSn, at 1.7 and 2.6 times the measured."}, "notes": ["BoltzTraP2 interpolated the bands from 3344 irreducible k-points. The sums over the Fermi surface are at 300 K, without spin–orbit coupling. The plasma frequency is Drude's, unscreened. All electrons are taken to have one mean free path λ, which isn't calculated. Correlations that make electrons heavier are left out.", "These are the figures of the magnetic order that is given, and can change much with that order.", "The remaining notes are on the crystal's structure and ground state.", "r²SCAN puts Eu's filled 4f levels too high, which narrows the gap of a compound of divalent Eu or closes it, and its volume can be 5% too small.", "r²SCAN can choose the wrong magnetic order in a metal."], "values": {"plasma_frequency_eV": 3.63, "rms_fermi_velocity_1e5_m_per_s": 5.79, "resistivity_times_mean_free_path_1e-16_ohm_m2": 23.5, "lowest_plasma_frequency_eV": 2.83, "highest_plasma_frequency_eV": 3.97, "resistivity_times_mean_free_path_along_best_axis_1e-16_ohm_m2": 20.8, "resistivity_times_mean_free_path_along_worst_axis_1e-16_ohm_m2": 31.7, "spin_polarisation_of_current_percent": -16}, "structure": {"cell": {"a": 4.304, "c": 11.018}, "sites": [["Eu", "2a", 0, 0, 0], ["Ga", "2a", 0, 0, 0.3884], ["Al", "2a", 0, 0, 0.6151], ["Al", "4b", 0, 0.5, 0.2539]], "relaxed_in": "r²SCAN", "starting_structure": "a guess, made by putting other elements into another crystal's structure, and relaxing or resizing it with learned potentials"}, "ground_state": {"method": "r²SCAN", "program": "dft", "energy_above_hull_meV_per_atom": 0, "magnetic_order": "ferromagnetic"}, "notes_on_the_results": {"notes": ["The plasma frequency is 3.97 eV in the ab plane and 2.83 along c, with a root mean square of 3.63.", "The resistivity times λ is 20.8 × 10⁻¹⁶ Ω m² in the ab plane and 31.7 along c, with a harmonic mean of 23.5.", "The mean plasma frequency is 2.36 eV for the majority spin and 2.77 eV for the minority spin, which add in squares. In these sums the two spins have 0.19 and 0.12 states per eV and atom, with root-mean-square velocities of 4.83 and 6.99 × 10⁵ m/s. With one relaxation time, the current's spin polarisation is 16%, in favour of the minority spin."]}, "run_times": {"this_property": ["r²SCAN single point with band energies (5 atoms, 1,024 k-points, bands at 89 k-points, spin-polarised): 29 s on 4 vCPUs (Intel Xeon).", "r²SCAN single point with band energies, 11 runs (5 atoms, 1,024 k-points, spin-polarised): from 17 s (bands at 180 k-points) to 42 s (bands at 1,115 k-points) on 16 vCPUs (Intel Xeon), summing to 5.3 min.", "BoltzTraP2, band interpolation and Boltzmann transport, 4 runs (5 atoms): from 20 s (9 bands, 89 irreducible k-points) to 33 s (10 bands, 1,224 irreducible k-points) on 4 vCPUs (AMD EPYC), summing to 1.8 min.", "BoltzTraP2, band interpolation and Boltzmann transport (5 atoms, 10 bands, 3,344 irreducible k-points): 67 s on 32 vCPUs (Intel Xeon).", "Together these used 2.2 vCPU-hours."]}}